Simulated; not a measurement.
{"series": "Thermal ALD from Ni(dmap)2 and Al(N(CH3)2)3 and then H2", "what_changes": "the film or its face", "about": "These values are gathered from the members' own records, and the series may have further members that aren't given here. A pair of members is compared in the methods that have both. The methods disagree on it if two put it in opposite orders, each by more than any stated margin, and it's otherwise too close to tell if one is within that margin. Signs are counted likewise. A percentage is null where the mean size is within the margin. Agreement between methods doesn't show that they're right.", "quantities": [{"quantity": "the lowest temperature at which the film grows, limited or not, in K", "methods_and_checks": ["Our own mean-field simulations of thermal ALD on one face of the film, every 25 °C from 50 to 650 °C, with rate constants from plane-wave DFT: rev-vdW-DF2's structures and vibrations, and each functional's single points. Doses are 10 Pa of the precursor for 2 s and 100 Pa of each co-reactant for 10 s. optB88-vdW is close kin to rev-vdW-DF2, and RPBE has no dispersion, which can give a molecule a false barrier to landing. The model has only the film's own surface and buries free carbon only where a quantity says so, so it can miss the decomposition that ends a real window. It assumes that by-products never return, so that an uphill cycle can run, that a dose of Si or B limits itself, and that just one layer of a compound film can react in a cycle, and mixes freely. It also assumes that H and a co-reactant's own species don't crowd the precursor's, though in DFT's layers they do. Many windows rest on that, so a note gives rev-vdW-DF2's value with shared crowding where it differs. Each cycle has its own list of steps, whose choice can change a carbon-bearing precursor's growth hundreds of times, and decide whether there is any. A full layer can jam, since a step's products need their whole size in it, which can give a false lack of growth. Growth can be very sensitive to those sizes: making one residue 7% smaller cut one cycle's a hundredfold, and giving fragments that differ only in H their own sizes, in place of one, moved some onsets by over 200 K, in several functionals alike. Growth counts as the film's where it's near its composition, the precursor doesn't go on depositing with its residues, and no one foreign solid stays favoured, with over one atom a nm² of its foreign elements on the face, through all the doses (in unlimited growth, the precursor's) of the last cycle, or of most of the last ones where they swing. One usually is after some dose, so a real film may be impure. Growth doesn't count as self-limited where a longer dose of the precursor, or of a co-reactant with Al or Zn, was found to raise the deposit steeply, to several layers. All four functionals put every checked deposition from a halide, a carbonyl or RuO4 too far uphill, by about half of its enthalpy's mean size, so a lack of growth, or etching, may be false even where they agree. This model missed our pass mark against published processes (70% of each outcome right, and temperatures within 50 K, better than guessing their median and 75% in order). So did an earlier version, whose cases guided its changes. It ran at its own doses, on flat faces, and is fitted to no case, but wasn't built blind to any. Growth counted, self-limited or not, at any temperature that the paper tried, unless one foreign solid stayed favoured. The figures are rev-vdW-DF2's. Its new cases are too few for a pass. Of 6 processes that grew the metal, it grew it in 3, but all of those are just old cases with one more dose. In 6 that grew an oxide or a nitride, it grew no metal, but nothing else either. For 7 precursors, its temperatures of decomposition were a mean 219 K from the published ones (42% of the absolute temperature; +162 K with its sign), or 120 K (23%; +40 K) if their carbon can become graphite, against 85 K for guessing their median. Many of the published ones are only upper bounds, and one is disputed. On the old cases, which are no test of the changes, it grew the metal in 19 of the 24 that did (RPBE in 4, and rev-vdW-DF2 in 2 if every adsorbate crowds every other), and wrongly in 3 of the 11 that didn't. It was off by 78 K (16%; +58 K) in 18 lowest reported temperatures of growth, against 47 K for guessing, and by 267 K (50%; +255 K) in 8 of decomposition, or 126 K (24%; +37 K) with graphite, against 86 K. Temperatures outside 50 to 650 °C count as those ends, and without graphite 9 of the 15 precursors didn't decompose below 650 °C. Most of the processes that grew the metal burn the ligands of Ru, Rh or Ir, and none confirms the model's growth from a chloride, or of a silicide or an aluminide. The model also missed our pass mark on published processes for Co, Cu, Ni, Pt, W and four nitrides, with no silicide or aluminide among them. They were listed beforehand, but the model was then changed after runs on closely related cycles, and a few weren't calculated. In rev-vdW-DF2 it grew the metal in 13 of 15 that did (7 if every adsorbate crowds every other, and 4 in RPBE), though two of those were only a Cu precursor's own decomposition. The count stayed at 13 until more of nitrogen's steps were added, which made it 14, but that came after these results had been seen, so the gain is no test. It grew the metal in just 2 of 12 more that had been set aside as poorer tests. It grew a conducting nitride in 2 of 10 that did, and only from 450 °C. Of 28 that gave an oxide, another nitride or nothing, it wrongly grew the conductor in 11 (4 with that crowding), and nothing in 14. With O₂ or O₃ as the only co-reactant, all 12 processes of Co, Cu, Ni and W really gave oxides, but it gave the metal in 7. It was off by a mean 122 K (23% of the absolute temperature; +89 K with its sign) in 11 lowest reported temperatures of growth, most of all on the nitrides, against 79 K for guessing their median. In 11 temperatures of decomposition, many only bounds and none on Cu or Ni, it was off by 264 K (51%; +264 K), or 135 K (26%; +84 K) with graphite, against 66 K. Those figures count as 650 °C the 2 that didn't grow below that, and the 7 that didn't decompose (1 with graphite)."], "members": [{"member": "NiAl(100)", "note": "None up to 923 K in r²SCAN+rVV10. With shared crowding, none. The cycles already deposit from 873 K in r²SCAN+rVV10 (solid Al2O3), 898 K in optB88-vdW (solid Al2O3) and 348 K in RPBE (solid C), and only the favouring of that solid keeps this from counting. How much of it would form wasn't calculated. Any metal from the precursor by itself grows at this compound face's rates, though it would soon cover the face, so such growth may be false. As the precursor lands, a ligand already lets go of much of its hold on the metal, so its binding includes that, and its first barriers aren't those of the whole molecule. Whether a search finds such a form is partly chance, and can make similar precursors' binding differ by over 2 eV. The precursor's carbon has no sink in the model's main runs, so any that stays shuts the face, and limits the growth by assumption. A lack of deposition by the precursor alone, or a window's upper end, is therefore no sign that it's stable. In the other limit, if its carbon can also become graphite with no barrier, which may be too easy, the precursor alone first goes on depositing at 50 °C in rev-vdW-DF2. Only bare C atoms and chains become graphite, so any other fragments can jam the face, and delay that by over 100 K. Near or below the simulated amounts of O*, DFT's layers rebuild the face or react, so their saturation is unsure, and a real face may go on reacting.", "rev-vdW-DF2": 848.0, "optB88-vdW": 923.0, "RPBE": 723.0}, {"member": "NiAl(110)", "note": "None up to 923 K in rev-vdW-DF2, r²SCAN+rVV10, optB88-vdW and RPBE. How much of it would form wasn't calculated. Any metal from the precursor by itself grows at this compound face's rates, though it would soon cover the face, so such growth may be false. The precursor's carbon has no sink in the model's main runs, so any that stays shuts the face, and limits the growth by assumption. A lack of deposition by the precursor alone, or a window's upper end, is therefore no sign that it's stable. In the other limit, if its carbon can also become graphite with no barrier, which may be too easy, the precursor alone first goes on depositing at 75 °C in rev-vdW-DF2. Only bare C atoms and chains become graphite, so any other fragments can jam the face, and delay that by over 100 K. Growth counts as self-limited at 450 °C in r²SCAN+rVV10, but may not be saturated, since at up to 100 K less the deposit rises steeply with a longer dose. In rev-vdW-DF2 at 200 to 275, 325 to 350 and 400 °C a dose converts or removes nearly all of the main solid in the one layer within reach, so with a deeper reach it might go on. Near or below the simulated amounts of O*, DFT's layers rebuild the face or react, so their saturation is unsure, and a real face may go on reacting."}, {"member": "Ni₂Al₃(10-11)", "note": "None up to 923 K in rev-vdW-DF2, r²SCAN+rVV10 and optB88-vdW. The cycles already deposit from 823 K in rev-vdW-DF2 (solid Al2O3), 798 K in r²SCAN+rVV10 (solid Al2O3) and 873 K in optB88-vdW (solid Al2O3), and only the favouring of that solid keeps this from counting. How much of it would form wasn't calculated. Any metal from the precursor by itself grows at this compound face's rates, though it would soon cover the face, so such growth may be false. As the precursor lands, a ligand already lets go of much of its hold on the metal, so its binding includes that, and its first barriers aren't those of the whole molecule. Whether a search finds such a form is partly chance, and can make similar precursors' binding differ by over 2 eV. The precursor's carbon has no sink in the model's main runs, so any that stays shuts the face, and limits the growth by assumption. A lack of deposition by the precursor alone, or a window's upper end, is therefore no sign that it's stable. In the other limit, if its carbon can also become graphite with no barrier, which may be too easy, the precursor alone first goes on depositing at 225 °C in rev-vdW-DF2. Only bare C atoms and chains become graphite, so any other fragments can jam the face, and delay that by over 100 K. Growth counts as self-limited at 325 to 375 and 525 to 650 °C in rev-vdW-DF2; 600 to 650 °C in r²SCAN+rVV10; 550 to 650 °C in optB88-vdW, though it's unlimited at a lower temperature. Only thresholds tell the two apart, so it may still rise in step with the dose. At 125 °C in RPBE the cycles don't settle, but swing, and their mean is given. Such swings need the model's uniform layer, and may not be real. Near or below the simulated amounts of O*, DFT's layers rebuild the face or react, so their saturation is unsure, and a real face may go on reacting.", "RPBE": 398.0}]}, {"quantity": "the lowest temperature at which the precursor by itself goes on depositing its metal, or a carbide, nitride, oxide or phosphide of it, in K", "methods_and_checks": ["Our own mean-field simulations of thermal ALD on one face of the film, every 25 °C from 50 to 650 °C, with rate constants from plane-wave DFT: rev-vdW-DF2's structures and vibrations, and each functional's single points. Doses are 10 Pa of the precursor for 2 s and 100 Pa of each co-reactant for 10 s. optB88-vdW is close kin to rev-vdW-DF2, and RPBE has no dispersion, which can give a molecule a false barrier to landing. The model has only the film's own surface and buries free carbon only where a quantity says so, so it can miss the decomposition that ends a real window. It assumes that by-products never return, so that an uphill cycle can run, that a dose of Si or B limits itself, and that just one layer of a compound film can react in a cycle, and mixes freely. It also assumes that H and a co-reactant's own species don't crowd the precursor's, though in DFT's layers they do. Many windows rest on that, so a note gives rev-vdW-DF2's value with shared crowding where it differs. Each cycle has its own list of steps, whose choice can change a carbon-bearing precursor's growth hundreds of times, and decide whether there is any. A full layer can jam, since a step's products need their whole size in it, which can give a false lack of growth. Growth can be very sensitive to those sizes: making one residue 7% smaller cut one cycle's a hundredfold, and giving fragments that differ only in H their own sizes, in place of one, moved some onsets by over 200 K, in several functionals alike. Growth counts as the film's where it's near its composition, the precursor doesn't go on depositing with its residues, and no one foreign solid stays favoured, with over one atom a nm² of its foreign elements on the face, through all the doses (in unlimited growth, the precursor's) of the last cycle, or of most of the last ones where they swing. One usually is after some dose, so a real film may be impure. Growth doesn't count as self-limited where a longer dose of the precursor, or of a co-reactant with Al or Zn, was found to raise the deposit steeply, to several layers. All four functionals put every checked deposition from a halide, a carbonyl or RuO4 too far uphill, by about half of its enthalpy's mean size, so a lack of growth, or etching, may be false even where they agree. This model missed our pass mark against published processes (70% of each outcome right, and temperatures within 50 K, better than guessing their median and 75% in order). So did an earlier version, whose cases guided its changes. It ran at its own doses, on flat faces, and is fitted to no case, but wasn't built blind to any. Growth counted, self-limited or not, at any temperature that the paper tried, unless one foreign solid stayed favoured. The figures are rev-vdW-DF2's. Its new cases are too few for a pass. Of 6 processes that grew the metal, it grew it in 3, but all of those are just old cases with one more dose. In 6 that grew an oxide or a nitride, it grew no metal, but nothing else either. For 7 precursors, its temperatures of decomposition were a mean 219 K from the published ones (42% of the absolute temperature; +162 K with its sign), or 120 K (23%; +40 K) if their carbon can become graphite, against 85 K for guessing their median. Many of the published ones are only upper bounds, and one is disputed. On the old cases, which are no test of the changes, it grew the metal in 19 of the 24 that did (RPBE in 4, and rev-vdW-DF2 in 2 if every adsorbate crowds every other), and wrongly in 3 of the 11 that didn't. It was off by 78 K (16%; +58 K) in 18 lowest reported temperatures of growth, against 47 K for guessing, and by 267 K (50%; +255 K) in 8 of decomposition, or 126 K (24%; +37 K) with graphite, against 86 K. Temperatures outside 50 to 650 °C count as those ends, and without graphite 9 of the 15 precursors didn't decompose below 650 °C. Most of the processes that grew the metal burn the ligands of Ru, Rh or Ir, and none confirms the model's growth from a chloride, or of a silicide or an aluminide. The model also missed our pass mark on published processes for Co, Cu, Ni, Pt, W and four nitrides, with no silicide or aluminide among them. They were listed beforehand, but the model was then changed after runs on closely related cycles, and a few weren't calculated. In rev-vdW-DF2 it grew the metal in 13 of 15 that did (7 if every adsorbate crowds every other, and 4 in RPBE), though two of those were only a Cu precursor's own decomposition. The count stayed at 13 until more of nitrogen's steps were added, which made it 14, but that came after these results had been seen, so the gain is no test. It grew the metal in just 2 of 12 more that had been set aside as poorer tests. It grew a conducting nitride in 2 of 10 that did, and only from 450 °C. Of 28 that gave an oxide, another nitride or nothing, it wrongly grew the conductor in 11 (4 with that crowding), and nothing in 14. With O₂ or O₃ as the only co-reactant, all 12 processes of Co, Cu, Ni and W really gave oxides, but it gave the metal in 7. It was off by a mean 122 K (23% of the absolute temperature; +89 K with its sign) in 11 lowest reported temperatures of growth, most of all on the nitrides, against 79 K for guessing their median. In 11 temperatures of decomposition, many only bounds and none on Cu or Ni, it was off by 264 K (51%; +264 K), or 135 K (26%; +84 K) with graphite, against 66 K. Those figures count as 650 °C the 2 that didn't grow below that, and the 7 that didn't decompose (1 with graphite)."], "members": [{"member": "NiAl(100)", "note": "Perhaps lower in rev-vdW-DF2, r²SCAN+rVV10 and optB88-vdW. With shared crowding, 373 K. Any metal from the precursor by itself grows at this compound face's rates, though it would soon cover the face, so such growth may be false. As the precursor lands, a ligand already lets go of much of its hold on the metal, so its binding includes that, and its first barriers aren't those of the whole molecule. Whether a search finds such a form is partly chance, and can make similar precursors' binding differ by over 2 eV. The precursor's carbon has no sink in the model's main runs, so any that stays shuts the face, and limits the growth by assumption. A lack of deposition by the precursor alone, or a window's upper end, is therefore no sign that it's stable. In the other limit, if its carbon can also become graphite with no barrier, which may be too easy, the precursor alone first goes on depositing at 50 °C in rev-vdW-DF2. Only bare C atoms and chains become graphite, so any other fragments can jam the face, and delay that by over 100 K. Near or below the simulated amounts of O*, DFT's layers rebuild the face or react, so their saturation is unsure, and a real face may go on reacting.", "rev-vdW-DF2": 323.0, "r²SCAN+rVV10": 323.0, "optB88-vdW": 323.0, "RPBE": 398.0}, {"member": "NiAl(110)", "note": "No temperature can be given in RPBE. With shared crowding, 398 K. Any metal from the precursor by itself grows at this compound face's rates, though it would soon cover the face, so such growth may be false. The precursor's carbon has no sink in the model's main runs, so any that stays shuts the face, and limits the growth by assumption. A lack of deposition by the precursor alone, or a window's upper end, is therefore no sign that it's stable. In the other limit, if its carbon can also become graphite with no barrier, which may be too easy, the precursor alone first goes on depositing at 75 °C in rev-vdW-DF2. Only bare C atoms and chains become graphite, so any other fragments can jam the face, and delay that by over 100 K. Near or below the simulated amounts of O*, DFT's layers rebuild the face or react, so their saturation is unsure, and a real face may go on reacting.", "rev-vdW-DF2": 348.0, "optB88-vdW": 398.0}, {"member": "Ni₂Al₃(10-11)", "note": "Any metal from the precursor by itself grows at this compound face's rates, though it would soon cover the face, so such growth may be false. As the precursor lands, a ligand already lets go of much of its hold on the metal, so its binding includes that, and its first barriers aren't those of the whole molecule. Whether a search finds such a form is partly chance, and can make similar precursors' binding differ by over 2 eV. The precursor's carbon has no sink in the model's main runs, so any that stays shuts the face, and limits the growth by assumption. A lack of deposition by the precursor alone, or a window's upper end, is therefore no sign that it's stable. In the other limit, if its carbon can also become graphite with no barrier, which may be too easy, the precursor alone first goes on depositing at 225 °C in rev-vdW-DF2. Only bare C atoms and chains become graphite, so any other fragments can jam the face, and delay that by over 100 K. Near or below the simulated amounts of O*, DFT's layers rebuild the face or react, so their saturation is unsure, and a real face may go on reacting.", "rev-vdW-DF2": 523.0, "r²SCAN+rVV10": 798.0, "optB88-vdW": 673.0}]}, {"quantity": "the lowest temperature at which one dose of the precursor by itself leaves a C atom a nm² in broken ligands, in K", "methods_and_checks": ["Our own mean-field simulations of thermal ALD on one face of the film, every 25 °C from 50 to 650 °C, with rate constants from plane-wave DFT: rev-vdW-DF2's structures and vibrations, and each functional's single points. Doses are 10 Pa of the precursor for 2 s and 100 Pa of each co-reactant for 10 s. optB88-vdW is close kin to rev-vdW-DF2, and RPBE has no dispersion, which can give a molecule a false barrier to landing. The model has only the film's own surface and buries free carbon only where a quantity says so, so it can miss the decomposition that ends a real window. It assumes that by-products never return, so that an uphill cycle can run, that a dose of Si or B limits itself, and that just one layer of a compound film can react in a cycle, and mixes freely. It also assumes that H and a co-reactant's own species don't crowd the precursor's, though in DFT's layers they do. Many windows rest on that, so a note gives rev-vdW-DF2's value with shared crowding where it differs. Each cycle has its own list of steps, whose choice can change a carbon-bearing precursor's growth hundreds of times, and decide whether there is any. A full layer can jam, since a step's products need their whole size in it, which can give a false lack of growth. Growth can be very sensitive to those sizes: making one residue 7% smaller cut one cycle's a hundredfold, and giving fragments that differ only in H their own sizes, in place of one, moved some onsets by over 200 K, in several functionals alike. Growth counts as the film's where it's near its composition, the precursor doesn't go on depositing with its residues, and no one foreign solid stays favoured, with over one atom a nm² of its foreign elements on the face, through all the doses (in unlimited growth, the precursor's) of the last cycle, or of most of the last ones where they swing. One usually is after some dose, so a real film may be impure. Growth doesn't count as self-limited where a longer dose of the precursor, or of a co-reactant with Al or Zn, was found to raise the deposit steeply, to several layers. All four functionals put every checked deposition from a halide, a carbonyl or RuO4 too far uphill, by about half of its enthalpy's mean size, so a lack of growth, or etching, may be false even where they agree. This model missed our pass mark against published processes (70% of each outcome right, and temperatures within 50 K, better than guessing their median and 75% in order). So did an earlier version, whose cases guided its changes. It ran at its own doses, on flat faces, and is fitted to no case, but wasn't built blind to any. Growth counted, self-limited or not, at any temperature that the paper tried, unless one foreign solid stayed favoured. The figures are rev-vdW-DF2's. Its new cases are too few for a pass. Of 6 processes that grew the metal, it grew it in 3, but all of those are just old cases with one more dose. In 6 that grew an oxide or a nitride, it grew no metal, but nothing else either. For 7 precursors, its temperatures of decomposition were a mean 219 K from the published ones (42% of the absolute temperature; +162 K with its sign), or 120 K (23%; +40 K) if their carbon can become graphite, against 85 K for guessing their median. Many of the published ones are only upper bounds, and one is disputed. On the old cases, which are no test of the changes, it grew the metal in 19 of the 24 that did (RPBE in 4, and rev-vdW-DF2 in 2 if every adsorbate crowds every other), and wrongly in 3 of the 11 that didn't. It was off by 78 K (16%; +58 K) in 18 lowest reported temperatures of growth, against 47 K for guessing, and by 267 K (50%; +255 K) in 8 of decomposition, or 126 K (24%; +37 K) with graphite, against 86 K. Temperatures outside 50 to 650 °C count as those ends, and without graphite 9 of the 15 precursors didn't decompose below 650 °C. Most of the processes that grew the metal burn the ligands of Ru, Rh or Ir, and none confirms the model's growth from a chloride, or of a silicide or an aluminide. The model also missed our pass mark on published processes for Co, Cu, Ni, Pt, W and four nitrides, with no silicide or aluminide among them. They were listed beforehand, but the model was then changed after runs on closely related cycles, and a few weren't calculated. In rev-vdW-DF2 it grew the metal in 13 of 15 that did (7 if every adsorbate crowds every other, and 4 in RPBE), though two of those were only a Cu precursor's own decomposition. The count stayed at 13 until more of nitrogen's steps were added, which made it 14, but that came after these results had been seen, so the gain is no test. It grew the metal in just 2 of 12 more that had been set aside as poorer tests. It grew a conducting nitride in 2 of 10 that did, and only from 450 °C. Of 28 that gave an oxide, another nitride or nothing, it wrongly grew the conductor in 11 (4 with that crowding), and nothing in 14. With O₂ or O₃ as the only co-reactant, all 12 processes of Co, Cu, Ni and W really gave oxides, but it gave the metal in 7. It was off by a mean 122 K (23% of the absolute temperature; +89 K with its sign) in 11 lowest reported temperatures of growth, most of all on the nitrides, against 79 K for guessing their median. In 11 temperatures of decomposition, many only bounds and none on Cu or Ni, it was off by 264 K (51%; +264 K), or 135 K (26%; +84 K) with graphite, against 66 K. Those figures count as 650 °C the 2 that didn't grow below that, and the 7 that didn't decompose (1 with graphite)."], "members": [{"member": "NiAl(100)", "note": "Perhaps lower in optB88-vdW. With shared crowding, 373 K. Any metal from the precursor by itself grows at this compound face's rates, though it would soon cover the face, so such growth may be false. As the precursor lands, a ligand already lets go of much of its hold on the metal, so its binding includes that, and its first barriers aren't those of the whole molecule. Whether a search finds such a form is partly chance, and can make similar precursors' binding differ by over 2 eV. The precursor's carbon has no sink in the model's main runs, so any that stays shuts the face, and limits the growth by assumption. A lack of deposition by the precursor alone, or a window's upper end, is therefore no sign that it's stable. In the other limit, if its carbon can also become graphite with no barrier, which may be too easy, the precursor alone first goes on depositing at 50 °C in rev-vdW-DF2. Only bare C atoms and chains become graphite, so any other fragments can jam the face, and delay that by over 100 K. Near or below the simulated amounts of O*, DFT's layers rebuild the face or react, so their saturation is unsure, and a real face may go on reacting.", "rev-vdW-DF2": 398.0, "r²SCAN+rVV10": 423.0, "optB88-vdW": 323.0, "RPBE": 423.0}, {"member": "NiAl(110)", "note": "None up to 923 K in RPBE. With shared crowding, 423 K. Any metal from the precursor by itself grows at this compound face's rates, though it would soon cover the face, so such growth may be false. The precursor's carbon has no sink in the model's main runs, so any that stays shuts the face, and limits the growth by assumption. A lack of deposition by the precursor alone, or a window's upper end, is therefore no sign that it's stable. In the other limit, if its carbon can also become graphite with no barrier, which may be too easy, the precursor alone first goes on depositing at 75 °C in rev-vdW-DF2. Only bare C atoms and chains become graphite, so any other fragments can jam the face, and delay that by over 100 K. Near or below the simulated amounts of O*, DFT's layers rebuild the face or react, so their saturation is unsure, and a real face may go on reacting.", "rev-vdW-DF2": 398.0, "r²SCAN+rVV10": 398.0}, {"member": "Ni₂Al₃(10-11)", "note": "None up to 923 K in RPBE. Any metal from the precursor by itself grows at this compound face's rates, though it would soon cover the face, so such growth may be false. As the precursor lands, a ligand already lets go of much of its hold on the metal, so its binding includes that, and its first barriers aren't those of the whole molecule. Whether a search finds such a form is partly chance, and can make similar precursors' binding differ by over 2 eV. The precursor's carbon has no sink in the model's main runs, so any that stays shuts the face, and limits the growth by assumption. A lack of deposition by the precursor alone, or a window's upper end, is therefore no sign that it's stable. In the other limit, if its carbon can also become graphite with no barrier, which may be too easy, the precursor alone first goes on depositing at 225 °C in rev-vdW-DF2. Only bare C atoms and chains become graphite, so any other fragments can jam the face, and delay that by over 100 K. Near or below the simulated amounts of O*, DFT's layers rebuild the face or react, so their saturation is unsure, and a real face may go on reacting."}]}, {"quantity": "the lowest temperature at which the precursor by itself goes on depositing if its carbon can also become graphite with no barrier, in K", "methods_and_checks": ["Our own mean-field simulations of thermal ALD on one face of the film, every 25 °C from 50 to 650 °C, with rate constants from plane-wave DFT: rev-vdW-DF2's structures and vibrations, and each functional's single points. Doses are 10 Pa of the precursor for 2 s and 100 Pa of each co-reactant for 10 s. optB88-vdW is close kin to rev-vdW-DF2, and RPBE has no dispersion, which can give a molecule a false barrier to landing. The model has only the film's own surface and buries free carbon only where a quantity says so, so it can miss the decomposition that ends a real window. It assumes that by-products never return, so that an uphill cycle can run, that a dose of Si or B limits itself, and that just one layer of a compound film can react in a cycle, and mixes freely. It also assumes that H and a co-reactant's own species don't crowd the precursor's, though in DFT's layers they do. Many windows rest on that, so a note gives rev-vdW-DF2's value with shared crowding where it differs. Each cycle has its own list of steps, whose choice can change a carbon-bearing precursor's growth hundreds of times, and decide whether there is any. A full layer can jam, since a step's products need their whole size in it, which can give a false lack of growth. Growth can be very sensitive to those sizes: making one residue 7% smaller cut one cycle's a hundredfold, and giving fragments that differ only in H their own sizes, in place of one, moved some onsets by over 200 K, in several functionals alike. Growth counts as the film's where it's near its composition, the precursor doesn't go on depositing with its residues, and no one foreign solid stays favoured, with over one atom a nm² of its foreign elements on the face, through all the doses (in unlimited growth, the precursor's) of the last cycle, or of most of the last ones where they swing. One usually is after some dose, so a real film may be impure. Growth doesn't count as self-limited where a longer dose of the precursor, or of a co-reactant with Al or Zn, was found to raise the deposit steeply, to several layers. All four functionals put every checked deposition from a halide, a carbonyl or RuO4 too far uphill, by about half of its enthalpy's mean size, so a lack of growth, or etching, may be false even where they agree. This model missed our pass mark against published processes (70% of each outcome right, and temperatures within 50 K, better than guessing their median and 75% in order). So did an earlier version, whose cases guided its changes. It ran at its own doses, on flat faces, and is fitted to no case, but wasn't built blind to any. Growth counted, self-limited or not, at any temperature that the paper tried, unless one foreign solid stayed favoured. The figures are rev-vdW-DF2's. Its new cases are too few for a pass. Of 6 processes that grew the metal, it grew it in 3, but all of those are just old cases with one more dose. In 6 that grew an oxide or a nitride, it grew no metal, but nothing else either. For 7 precursors, its temperatures of decomposition were a mean 219 K from the published ones (42% of the absolute temperature; +162 K with its sign), or 120 K (23%; +40 K) if their carbon can become graphite, against 85 K for guessing their median. Many of the published ones are only upper bounds, and one is disputed. On the old cases, which are no test of the changes, it grew the metal in 19 of the 24 that did (RPBE in 4, and rev-vdW-DF2 in 2 if every adsorbate crowds every other), and wrongly in 3 of the 11 that didn't. It was off by 78 K (16%; +58 K) in 18 lowest reported temperatures of growth, against 47 K for guessing, and by 267 K (50%; +255 K) in 8 of decomposition, or 126 K (24%; +37 K) with graphite, against 86 K. Temperatures outside 50 to 650 °C count as those ends, and without graphite 9 of the 15 precursors didn't decompose below 650 °C. Most of the processes that grew the metal burn the ligands of Ru, Rh or Ir, and none confirms the model's growth from a chloride, or of a silicide or an aluminide. The model also missed our pass mark on published processes for Co, Cu, Ni, Pt, W and four nitrides, with no silicide or aluminide among them. They were listed beforehand, but the model was then changed after runs on closely related cycles, and a few weren't calculated. In rev-vdW-DF2 it grew the metal in 13 of 15 that did (7 if every adsorbate crowds every other, and 4 in RPBE), though two of those were only a Cu precursor's own decomposition. The count stayed at 13 until more of nitrogen's steps were added, which made it 14, but that came after these results had been seen, so the gain is no test. It grew the metal in just 2 of 12 more that had been set aside as poorer tests. It grew a conducting nitride in 2 of 10 that did, and only from 450 °C. Of 28 that gave an oxide, another nitride or nothing, it wrongly grew the conductor in 11 (4 with that crowding), and nothing in 14. With O₂ or O₃ as the only co-reactant, all 12 processes of Co, Cu, Ni and W really gave oxides, but it gave the metal in 7. It was off by a mean 122 K (23% of the absolute temperature; +89 K with its sign) in 11 lowest reported temperatures of growth, most of all on the nitrides, against 79 K for guessing their median. In 11 temperatures of decomposition, many only bounds and none on Cu or Ni, it was off by 264 K (51%; +264 K), or 135 K (26%; +84 K) with graphite, against 66 K. Those figures count as 650 °C the 2 that didn't grow below that, and the 7 that didn't decompose (1 with graphite)."], "members": [{"member": "NiAl(100)", "note": "Perhaps lower in rev-vdW-DF2, r²SCAN+rVV10 and optB88-vdW. With shared crowding, 373 K. Any metal from the precursor by itself grows at this compound face's rates, though it would soon cover the face, so such growth may be false. As the precursor lands, a ligand already lets go of much of its hold on the metal, so its binding includes that, and its first barriers aren't those of the whole molecule. Whether a search finds such a form is partly chance, and can make similar precursors' binding differ by over 2 eV. The precursor's carbon has no sink in the model's main runs, so any that stays shuts the face, and limits the growth by assumption. A lack of deposition by the precursor alone, or a window's upper end, is therefore no sign that it's stable. In the other limit, if its carbon can also become graphite with no barrier, which may be too easy, the precursor alone first goes on depositing at 50 °C in rev-vdW-DF2. Only bare C atoms and chains become graphite, so any other fragments can jam the face, and delay that by over 100 K. Near or below the simulated amounts of O*, DFT's layers rebuild the face or react, so their saturation is unsure, and a real face may go on reacting.", "rev-vdW-DF2": 323.0, "r²SCAN+rVV10": 323.0, "optB88-vdW": 323.0, "RPBE": 398.0}, {"member": "NiAl(110)", "note": "No temperature can be given in RPBE. With shared crowding, 398 K. Any metal from the precursor by itself grows at this compound face's rates, though it would soon cover the face, so such growth may be false. The precursor's carbon has no sink in the model's main runs, so any that stays shuts the face, and limits the growth by assumption. A lack of deposition by the precursor alone, or a window's upper end, is therefore no sign that it's stable. In the other limit, if its carbon can also become graphite with no barrier, which may be too easy, the precursor alone first goes on depositing at 75 °C in rev-vdW-DF2. Only bare C atoms and chains become graphite, so any other fragments can jam the face, and delay that by over 100 K. Near or below the simulated amounts of O*, DFT's layers rebuild the face or react, so their saturation is unsure, and a real face may go on reacting.", "rev-vdW-DF2": 348.0, "optB88-vdW": 398.0}, {"member": "Ni₂Al₃(10-11)", "note": "With shared crowding, 523 K. Any metal from the precursor by itself grows at this compound face's rates, though it would soon cover the face, so such growth may be false. As the precursor lands, a ligand already lets go of much of its hold on the metal, so its binding includes that, and its first barriers aren't those of the whole molecule. Whether a search finds such a form is partly chance, and can make similar precursors' binding differ by over 2 eV. The precursor's carbon has no sink in the model's main runs, so any that stays shuts the face, and limits the growth by assumption. A lack of deposition by the precursor alone, or a window's upper end, is therefore no sign that it's stable. In the other limit, if its carbon can also become graphite with no barrier, which may be too easy, the precursor alone first goes on depositing at 225 °C in rev-vdW-DF2. Only bare C atoms and chains become graphite, so any other fragments can jam the face, and delay that by over 100 K. Near or below the simulated amounts of O*, DFT's layers rebuild the face or react, so their saturation is unsure, and a real face may go on reacting.", "rev-vdW-DF2": 498.0, "r²SCAN+rVV10": 523.0, "optB88-vdW": 498.0}]}, {"quantity": "the width of the film's window of self-limited growth up to 400 °C, in K (25 for each temperature in it)", "methods_and_checks": ["Our own mean-field simulations of thermal ALD on one face of the film, every 25 °C from 50 to 650 °C, with rate constants from plane-wave DFT: rev-vdW-DF2's structures and vibrations, and each functional's single points. Doses are 10 Pa of the precursor for 2 s and 100 Pa of each co-reactant for 10 s. optB88-vdW is close kin to rev-vdW-DF2, and RPBE has no dispersion, which can give a molecule a false barrier to landing. The model has only the film's own surface and buries free carbon only where a quantity says so, so it can miss the decomposition that ends a real window. It assumes that by-products never return, so that an uphill cycle can run, that a dose of Si or B limits itself, and that just one layer of a compound film can react in a cycle, and mixes freely. It also assumes that H and a co-reactant's own species don't crowd the precursor's, though in DFT's layers they do. Many windows rest on that, so a note gives rev-vdW-DF2's value with shared crowding where it differs. Each cycle has its own list of steps, whose choice can change a carbon-bearing precursor's growth hundreds of times, and decide whether there is any. A full layer can jam, since a step's products need their whole size in it, which can give a false lack of growth. Growth can be very sensitive to those sizes: making one residue 7% smaller cut one cycle's a hundredfold, and giving fragments that differ only in H their own sizes, in place of one, moved some onsets by over 200 K, in several functionals alike. Growth counts as the film's where it's near its composition, the precursor doesn't go on depositing with its residues, and no one foreign solid stays favoured, with over one atom a nm² of its foreign elements on the face, through all the doses (in unlimited growth, the precursor's) of the last cycle, or of most of the last ones where they swing. One usually is after some dose, so a real film may be impure. Growth doesn't count as self-limited where a longer dose of the precursor, or of a co-reactant with Al or Zn, was found to raise the deposit steeply, to several layers. All four functionals put every checked deposition from a halide, a carbonyl or RuO4 too far uphill, by about half of its enthalpy's mean size, so a lack of growth, or etching, may be false even where they agree. This model missed our pass mark against published processes (70% of each outcome right, and temperatures within 50 K, better than guessing their median and 75% in order). So did an earlier version, whose cases guided its changes. It ran at its own doses, on flat faces, and is fitted to no case, but wasn't built blind to any. Growth counted, self-limited or not, at any temperature that the paper tried, unless one foreign solid stayed favoured. The figures are rev-vdW-DF2's. Its new cases are too few for a pass. Of 6 processes that grew the metal, it grew it in 3, but all of those are just old cases with one more dose. In 6 that grew an oxide or a nitride, it grew no metal, but nothing else either. For 7 precursors, its temperatures of decomposition were a mean 219 K from the published ones (42% of the absolute temperature; +162 K with its sign), or 120 K (23%; +40 K) if their carbon can become graphite, against 85 K for guessing their median. Many of the published ones are only upper bounds, and one is disputed. On the old cases, which are no test of the changes, it grew the metal in 19 of the 24 that did (RPBE in 4, and rev-vdW-DF2 in 2 if every adsorbate crowds every other), and wrongly in 3 of the 11 that didn't. It was off by 78 K (16%; +58 K) in 18 lowest reported temperatures of growth, against 47 K for guessing, and by 267 K (50%; +255 K) in 8 of decomposition, or 126 K (24%; +37 K) with graphite, against 86 K. Temperatures outside 50 to 650 °C count as those ends, and without graphite 9 of the 15 precursors didn't decompose below 650 °C. Most of the processes that grew the metal burn the ligands of Ru, Rh or Ir, and none confirms the model's growth from a chloride, or of a silicide or an aluminide. The model also missed our pass mark on published processes for Co, Cu, Ni, Pt, W and four nitrides, with no silicide or aluminide among them. They were listed beforehand, but the model was then changed after runs on closely related cycles, and a few weren't calculated. In rev-vdW-DF2 it grew the metal in 13 of 15 that did (7 if every adsorbate crowds every other, and 4 in RPBE), though two of those were only a Cu precursor's own decomposition. The count stayed at 13 until more of nitrogen's steps were added, which made it 14, but that came after these results had been seen, so the gain is no test. It grew the metal in just 2 of 12 more that had been set aside as poorer tests. It grew a conducting nitride in 2 of 10 that did, and only from 450 °C. Of 28 that gave an oxide, another nitride or nothing, it wrongly grew the conductor in 11 (4 with that crowding), and nothing in 14. With O₂ or O₃ as the only co-reactant, all 12 processes of Co, Cu, Ni and W really gave oxides, but it gave the metal in 7. It was off by a mean 122 K (23% of the absolute temperature; +89 K with its sign) in 11 lowest reported temperatures of growth, most of all on the nitrides, against 79 K for guessing their median. In 11 temperatures of decomposition, many only bounds and none on Cu or Ni, it was off by 264 K (51%; +264 K), or 135 K (26%; +84 K) with graphite, against 66 K. Those figures count as 650 °C the 2 that didn't grow below that, and the 7 that didn't decompose (1 with graphite)."], "members": [{"member": "NiAl(100)", "note": "Any metal from the precursor by itself grows at this compound face's rates, though it would soon cover the face, so such growth may be false. As the precursor lands, a ligand already lets go of much of its hold on the metal, so its binding includes that, and its first barriers aren't those of the whole molecule. Whether a search finds such a form is partly chance, and can make similar precursors' binding differ by over 2 eV. The precursor's carbon has no sink in the model's main runs, so any that stays shuts the face, and limits the growth by assumption. A lack of deposition by the precursor alone, or a window's upper end, is therefore no sign that it's stable. In the other limit, if its carbon can also become graphite with no barrier, which may be too easy, the precursor alone first goes on depositing at 50 °C in rev-vdW-DF2. Only bare C atoms and chains become graphite, so any other fragments can jam the face, and delay that by over 100 K. Near or below the simulated amounts of O*, DFT's layers rebuild the face or react, so their saturation is unsure, and a real face may go on reacting.", "rev-vdW-DF2": 0.0, "r²SCAN+rVV10": 0.0, "optB88-vdW": 0.0, "RPBE": 0.0}, {"member": "NiAl(110)", "note": "Any metal from the precursor by itself grows at this compound face's rates, though it would soon cover the face, so such growth may be false. The precursor's carbon has no sink in the model's main runs, so any that stays shuts the face, and limits the growth by assumption. A lack of deposition by the precursor alone, or a window's upper end, is therefore no sign that it's stable. In the other limit, if its carbon can also become graphite with no barrier, which may be too easy, the precursor alone first goes on depositing at 75 °C in rev-vdW-DF2. Only bare C atoms and chains become graphite, so any other fragments can jam the face, and delay that by over 100 K. Growth counts as self-limited at 450 °C in r²SCAN+rVV10, but may not be saturated, since at up to 100 K less the deposit rises steeply with a longer dose. In rev-vdW-DF2 at 200 to 275, 325 to 350 and 400 °C a dose converts or removes nearly all of the main solid in the one layer within reach, so with a deeper reach it might go on. Near or below the simulated amounts of O*, DFT's layers rebuild the face or react, so their saturation is unsure, and a real face may go on reacting.", "rev-vdW-DF2": 0.0, "r²SCAN+rVV10": 0.0, "optB88-vdW": 0.0, "RPBE": 0.0}, {"member": "Ni₂Al₃(10-11)", "note": "Any metal from the precursor by itself grows at this compound face's rates, though it would soon cover the face, so such growth may be false. As the precursor lands, a ligand already lets go of much of its hold on the metal, so its binding includes that, and its first barriers aren't those of the whole molecule. Whether a search finds such a form is partly chance, and can make similar precursors' binding differ by over 2 eV. The precursor's carbon has no sink in the model's main runs, so any that stays shuts the face, and limits the growth by assumption. A lack of deposition by the precursor alone, or a window's upper end, is therefore no sign that it's stable. In the other limit, if its carbon can also become graphite with no barrier, which may be too easy, the precursor alone first goes on depositing at 225 °C in rev-vdW-DF2. Only bare C atoms and chains become graphite, so any other fragments can jam the face, and delay that by over 100 K. Growth counts as self-limited at 325 to 375 and 525 to 650 °C in rev-vdW-DF2; 600 to 650 °C in r²SCAN+rVV10; 550 to 650 °C in optB88-vdW, though it's unlimited at a lower temperature. Only thresholds tell the two apart, so it may still rise in step with the dose. At 125 °C in RPBE the cycles don't settle, but swing, and their mean is given. Such swings need the model's uniform layer, and may not be real. Near or below the simulated amounts of O*, DFT's layers rebuild the face or react, so their saturation is unsure, and a real face may go on reacting.", "rev-vdW-DF2": 0.0, "r²SCAN+rVV10": 0.0, "optB88-vdW": 0.0, "RPBE": 25.0}], "agreement": {"margin": 25.0, "all methods but RPBE": {"on_each_member's_sign": {"agree": 0, "disagree": 0, "too_close_to_tell": 3}, "on_each_pair's_order": {"agree": 0, "disagree": 0, "too_close_to_tell": 3}}, "all methods": {"on_each_member's_sign": {"agree": 0, "disagree": 0, "too_close_to_tell": 3}, "on_each_pair's_order": {"agree": 0, "disagree": 0, "too_close_to_tell": 3}}, "r²SCAN+rVV10 against rev-vdW-DF2": {"on_each_member's_sign": {"agree": 0, "disagree": 0, "too_close_to_tell": 3}, "on_each_pair's_order": {"agree": 0, "disagree": 0, "too_close_to_tell": 3}, "mean_difference": 0.0, "mean_absolute_difference_as_percent_of_the_mean_size": null, "mean_absolute_difference_in_changes_between_members_as_percent_of_their_mean_size": null}, "optB88-vdW against rev-vdW-DF2": {"on_each_member's_sign": {"agree": 0, "disagree": 0, "too_close_to_tell": 3}, "on_each_pair's_order": {"agree": 0, "disagree": 0, "too_close_to_tell": 3}, "mean_difference": 0.0, "mean_absolute_difference_as_percent_of_the_mean_size": null, "mean_absolute_difference_in_changes_between_members_as_percent_of_their_mean_size": null}, "RPBE against rev-vdW-DF2": {"on_each_member's_sign": {"agree": 0, "disagree": 0, "too_close_to_tell": 3}, "on_each_pair's_order": {"agree": 0, "disagree": 0, "too_close_to_tell": 3}, "mean_difference": 8.33, "mean_absolute_difference_as_percent_of_the_mean_size": null, "mean_absolute_difference_in_changes_between_members_as_percent_of_their_mean_size": null}}}]}